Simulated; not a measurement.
{"series": "The size of Bi on a site of Ga in crystals with a gap, at the charge +1", "what_changes": "the host", "about": "These values are gathered from the members' own records, and the series may have further members that aren't given here. A pair of members is compared in the methods that have both. The methods disagree on it if two put it in opposite orders, each by more than any stated margin, and it's otherwise too close to tell if one is within that margin. Signs are counted likewise. A percentage is null where the mean size is within the margin. Agreement between methods doesn't show that they're right.", "quantities": [{"quantity": "the relaxation volume with the Fermi level tied to the conduction band's edge, in Å³", "methods_and_checks": ["Plane-wave PAW DFT, from supercells' stresses, with each method on its own lattice. Against measurements, and as a share of their mean size, HSE06 missed the volumes of 12 dopants in Si, Ge, GaAs and diamond by 20% on average, the pressure shifts of 16 levels in Si, Ge, GaAs and InP by 19%, and the traceless dipoles of 6 defects in Si and diamond by 26%, with every clear sign right. Most of those levels' shifts are largely the band's own. No other host was checked, and so no oxide or nitride."], "members": [{"member": "zinc-blende GaAs", "HSE06": 40.4, "DD-r²SCAN": 40.2, "r²SCAN": 40.2}, {"member": "β-Ga2O3", "HSE06": 21.1, "DD-r²SCAN": 20.4, "r²SCAN": 21.0}], "agreement": {"margin": 0.7, "all methods": {"on_each_member's_sign": {"agree": 2, "disagree": 0}, "on_each_pair's_order": {"agree": 1, "disagree": 0}}, "DD-r²SCAN against HSE06": {"on_each_member's_sign": {"agree": 2, "disagree": 0}, "on_each_pair's_order": {"agree": 1, "disagree": 0}, "mean_difference": -0.45, "mean_absolute_difference_as_percent_of_the_mean_size": 1.5, "mean_absolute_difference_in_changes_between_members_as_percent_of_their_mean_size": 2.6}, "r²SCAN against HSE06": {"on_each_member's_sign": {"agree": 2, "disagree": 0}, "on_each_pair's_order": {"agree": 1, "disagree": 0}, "mean_difference": -0.15, "mean_absolute_difference_as_percent_of_the_mean_size": 0.5, "mean_absolute_difference_in_changes_between_members_as_percent_of_their_mean_size": 0.5}}}]}